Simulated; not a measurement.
{"formula": "HfNb4S8", "space_group": "P6_3/mmc", "property": "Bader charges", "method": {"name": "r²SCAN, with Bader's analysis of the density", "program": "our DFT code", "known_error": "In our tests on over 100 crystals, our DFT code's and VASP's mean charges of an element differed by 0.01 e in the median, and by about 0.3 e at most, in perchlorates, where our DFT code's match a calculation with all the electrons."}, "notes": ["Sites are numbered by element in the order of the structure's list, and are given only where an element's atoms differ by 0.05 e or more.", "A Bader charge is not an oxidation state: in a salt it's usually smaller, and in an alloy it also counts how the atoms share the space.", "Our own script averages the atoms' charges, and gives any maximum of the density on a bond between two like atoms of a non-metal or metalloid to those atoms.", "The values leave out spin–orbit coupling."], "caution": "The crystal's structure or ground state is in some doubt; see the notes after the results.", "values": {"mean_charges_e": {"Hf": 2.18, "Nb": 1.5, "S": -1.02}, "charges_of_unlike_sites_e": {"S1": -0.91, "S2": -1.06}, "mean_basin_volumes_Å3": {"Hf": 12.5, "Nb": 13.4, "S": 22.7}}, "structure": {"cell": {"a": 6.699, "c": 12.752}, "sites": [["Hf", "2a", 0, 0, 0], ["Nb", "2b", 0, 0, 0.25], ["Nb", "6h", 0.4941, 0.9882, 0.25], ["S", "4f", "1/3", "2/3", 0.125], ["S", "12k", 0.1681, 0.3362, 0.6264]], "relaxed_in": "r²SCAN", "starting_structure": "a guess, made by putting other elements into another crystal's structure, and relaxing or resizing it with learned potentials"}, "ground_state": {"method": "r²SCAN", "program": "our DFT code", "energy_above_hull_meV_per_atom": 0, "magnetic_order": "none"}, "notes_on_the_results": {"notes": ["The remaining notes are on the crystal's structure and ground state.", "In r²SCAN, a gap as narrow as this crystal's is often half the real one, or less."]}, "run_times": {"this_property": ["Our DFT code, r²SCAN single point with Bader charges (26 atoms, 256 k-points): 20 s on 16 vCPUs (AMD EPYC)."]}}